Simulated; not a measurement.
{"material": "P-3m1 SrMg₂As₂(0001) on F-43m CdTe(111)B", "family": "junctions of semiconductors and insulators", "design": {"substrate": "CdTe", "film": "SrMg2As2", "fit": 1}, "method": "One abrupt interface between two stoichiometric slabs in vacuum, at 0 K, with the film strained to the substrate. Indices are on the axes of each space group's standard setting. Each crystal was relaxed beforehand in r²SCAN+rVV10 in VASP. The learned potential PET-MAD ranked its faces and endings, and with D3 chose the arrangement, and but for magnetic metals and some other magnets set the film's thinning and inner displacements and each slab's far face, which DFT holds as they are. r²SCAN+rVV10 in our DFT code (PAW, 480 eV, dipole correction) relaxed up to 6 Å on each side of the interface, and the same atoms of each slab alone, for up to three pairs of endings. The values are those of the pair with the highest work of separation less the cost of its two cuts, which is the potential's less what the bare slabs gain in DFT. Band edges are those of the unstrained bulk crystals in HSE06, plus any spin–orbit shift from r²SCAN in VASP, lined up by the atoms' potentials in each slab's middle, and followed to the interface along any field there.", "check_against_measurements": {"summary": "The valence offsets were compared with published measurements on 103 pairs, whatever face was measured, and the conduction offsets on 40, many of them derived from measured gaps. They were 0.91 and 0.93 eV off (root mean square). Half of the valence offsets were within 0.38 eV, but 19 missed by over 1 eV, and the worst by 3.9 eV. Sorted afterwards, those with a face that is said to be made neutral by a partly filled plane, or with a warning of a field, did no better than predicting no change, and those with a gap of over 6 eV were about 1.2 eV off. The work and the dipole are unchecked. About a fifth of the library was added after this comparison: most of its magnets, ordered alloys and semimetals, every crystal of over 24 atoms, and those with Pr, Nd or a noble gas.", "properties": {"valence offset": {"bar": "missed, with a mean error in a change of 0.92 eV, against a bar of 0.35 and 1.76 for predicting no change", "least_change_taken_as_resolved": "0.95 eV"}, "conduction offset": {"bar": "missed, with a mean error in a change of 0.70 eV, against a bar of 0.35 and 1.42 for predicting no change", "least_change_taken_as_resolved": "0.95 eV"}}}, "known_limit": "Our DFT code often warns that a k-mesh, which is shifted off Γ, lacks the crystal's symmetry. For 107 bulk crystals with that warning, the HSE06 gaps were within 0.1 eV of VASP's. Its effect on the slabs is untested.", "warnings": ["Nothing tests how far the two crystals would react in time, or whether this interface could be grown. Other faces, endings or oxygen contents can give very different values."], "caution": "Some of these results are doubtful; see the notes after them.", "substrate": {"formula": "CdTe", "space_group": "F-43m", "lattice_lengths_A": [6.527, 6.527, 6.527], "face": "(111)B", "cells_in_the_ending": 4, "outer_planes_before_relaxing": "Cd, Te₄ at 2.8 Å", "on_the_relaxed_bare_face": "each element's outermost atom lies at a depth of 0.0 Å for Cd and 0.8 Å for Te", "hse06_gap_eV": 1.29, "r2scan_rvv10_gap_without_spin_orbit_coupling_eV": 1.17, "spin_orbit_coupling_included": true, "bare_ionisation_energy_eV": 5.24, "bare_electron_affinity_eV": 3.95}, "film": {"formula": "SrMg2As2", "space_group": "P-3m1", "lattice_lengths_A": [4.402, 4.402, 7.389], "face": "(0001)", "cells_in_the_ending": 1, "outer_planes_before_relaxing": "Mg, As at 0.8 Å, Sr at 2.7 Å", "on_the_relaxed_bare_face": "each element's outermost atom lies at a depth of 0.0 Å for Mg, 0.5 Å for As and 2.5 Å for Sr", "note": "The lattice lengths are the unstrained crystal's, and the bare levels the strained film's.", "hse06_gap_eV": 1.86, "r2scan_rvv10_gap_without_spin_orbit_coupling_eV": 1.7, "spin_orbit_coupling_included": true, "bare_ionisation_energy_eV": 4.6, "bare_electron_affinity_eV": 2.75}, "fit": "4 cells of SrMg₂As₂(0001) on 4 of CdTe(111)B, with [2-1-10] along [10-1], in 73.8 Å² and 108 atoms; the film is strained by +4.8% and +4.8% in the plane and −2.7% along its normal", "values": {"valence_offset_eV": 0.83, "conduction_offset_eV": 1.4, "work_of_separation_J_per_m2": 0.91, "shortest_distance_across_A": 2.51, "interface_dipole_eV": 0.19, "alignment": "staggered (type II), with the lower conduction edge in CdTe and the higher valence edge in SrMg₂As₂"}, "standard_errors": {}, "definitions": {"valence_offset_eV": "The film's valence edge less the substrate's.", "conduction_offset_eV": "The film's conduction edge less the substrate's.", "work_of_separation_J_per_m2": "The energy to part the interface into two relaxed slabs, with the film still strained.", "shortest_distance_across_A": "The shortest distance between an atom of the substrate and one of the film.", "interface_dipole_eV": "How far joining raises the film's levels against the substrate's, from where a common vacuum level puts them."}, "search": ["the learned potential PET-MAD, with D3's dispersion, relaxed 32 placings of 2 pairs of endings, and has a work of separation of 0.99 J/m² for this one", "CdTe(111)B is made neutral by a partly filled outer plane, and ends, before relaxing and in 4 cells of its face, in Cd, Te₄ at 2.8 Å", "SrMg₂As₂ ends, before relaxing and in one cell of its face, in Mg, As at 0.8 Å, Sr at 2.7 Å"], "other_endings": ["in the same DFT with CdTe ending in Te₃, Cd₄ at 0.9 Å, which ranks 0.65 J/m² behind: valence offset +1.26 eV, conduction offset +1.82 eV, dipole −0.09 eV and work of separation 0.38 J/m², with a bare ionisation energy of 5.96 eV for CdTe and Mg–Te nearest across (its joined cell's furthest atom, of Cd, moved 0.52 Å; less sure, for a field in a slab and charge in r²SCAN's own bands)"], "bonding": "shortest distance across 2.51 Å (As–Cd, the film's atom first); contacts within 1.17 times their covalent radii and 0.7 Å of both atoms' shortest: As–Cd 1.4 per nm² at 2.51 Å, Mg–Te 5.4 per nm² at 2.88–3.03 Å", "structure": {"cell_A": [[9.23, 0.0, 0.0], [4.615, 7.994, 0.0], [0.0, 0.0, 56.0]], "symbols": "Cd Cd Cd Te Te Te Te Cd Cd Cd Cd Te Te Te Te Cd Cd Cd Cd Te Te Te Te Cd Cd Cd Cd Te Te Te Te Cd Cd Cd Cd Te Te Te Te Cd Cd Cd Cd Te Te Te Te Cd Mg As Sr As Mg Mg As Sr As Mg Mg As Sr As Mg Mg As Sr As Mg Mg As Sr As Mg Mg As Sr As Mg Mg As Sr As Mg Mg As Sr As Mg Mg As Sr As Mg Mg As Sr As Mg Mg As Sr As Mg Mg As Sr As Mg", "substrate_atoms": 48, "positions_from_the_learned_potential_A": [[13.67, 7.9, 7.35], [11.54, 4.22, 7.35], [9.43, 7.89, 7.35], [2.32, 1.34, 7.4], [4.87, 5.19, 7.37], [6.93, 1.64, 7.37], [8.97, 5.19, 7.36], [2.31, 1.33, 10.24], [4.63, 5.32, 10.19], [6.92, 1.35, 10.2], [9.22, 5.32, 10.19], [4.62, 2.66, 11.16], [6.92, 6.66, 11.16], [9.23, 2.66, 11.16], [11.54, 6.66, 11.16], [4.62, 2.66, 13.99], [6.92, 6.66, 13.99], [9.23, 2.66, 13.99], [11.54, 6.66, 13.99], [6.92, 4.0, 14.93], [4.62, -0.0, 14.93], [2.31, 4.0, 14.93], [0.0, 0.0, 14.93], [6.92, 4.0, 17.76], [4.62, -0.0, 17.76], [2.31, 4.0, 17.76], [0.0, 0.0, 17.76], [9.23, 5.33, 18.7], [6.92, 1.33, 18.7], [4.62, 5.33, 18.7], [2.31, 1.33, 18.7], [9.23, 5.33, 21.53], [6.92, 1.33, 21.53], [4.62, 5.33, 21.53], [2.31, 1.33, 21.53], [11.54, 6.66, 22.47], [9.23, 2.66, 22.48], [6.92, 6.66, 22.47], [4.61, 2.66, 22.47], [11.44, 6.68, 25.26], [9.21, 2.65, 25.26], [7.01, 6.7, 25.26], [4.61, 2.55, 25.26], [4.61, 7.97, 26.3], [2.3, 3.97, 26.3], [9.23, 7.98, 26.36], [6.9, 3.99, 26.32], [4.6, 5.32, 27.53], [6.91, 1.31, 48.65], [4.6, 7.97, 48.15], [11.53, 6.64, 46.2], [6.91, 1.31, 44.35], [4.61, 7.97, 43.58], [6.91, 1.31, 41.68], [4.61, 7.97, 40.91], [11.53, 6.64, 39.04], [6.91, 1.31, 37.16], [4.61, 7.97, 36.39], [6.91, 1.31, 34.5], [4.6, 7.96, 33.73], [11.48, 6.67, 31.83], [6.91, 1.32, 30.04], [9.22, 0.18, 29.26], [2.29, 1.31, 48.65], [9.22, 7.97, 48.15], [6.92, 6.64, 46.2], [2.3, 1.31, 44.35], [9.22, 7.97, 43.58], [2.3, 1.31, 41.68], [9.22, 7.97, 40.91], [6.91, 6.64, 39.04], [2.3, 1.31, 37.16], [9.22, 7.97, 36.39], [2.3, 1.31, 34.5], [9.22, 7.97, 33.74], [6.96, 6.67, 31.83], [2.3, 1.32, 30.04], [9.22, 7.98, 29.21], [4.6, 5.3, 48.65], [6.91, 3.97, 48.15], [4.61, 2.64, 46.2], [4.61, 5.31, 44.35], [6.91, 3.98, 43.58], [4.61, 5.31, 41.68], [6.91, 3.98, 40.91], [4.61, 2.64, 39.04], [4.61, 5.31, 37.16], [6.91, 3.98, 36.39], [4.61, 5.31, 34.5], [6.9, 3.98, 33.73], [4.6, 2.59, 31.83], [4.61, 5.31, 30.07], [7.08, 3.88, 29.27], [9.22, 5.3, 48.65], [2.3, 3.97, 48.15], [9.22, 2.64, 46.2], [9.22, 5.31, 44.35], [2.3, 3.98, 43.58], [9.22, 5.31, 41.68], [2.3, 3.98, 40.91], [9.22, 2.64, 39.04], [9.22, 5.31, 37.16], [2.3, 3.98, 36.39], [9.22, 5.31, 34.5], [2.31, 3.98, 33.73], [9.22, 2.65, 31.91], [9.22, 5.31, 30.04], [11.36, 3.88, 29.26]], "relaxed_positions_A": [[13.67, 7.9, 7.35], [11.54, 4.22, 7.35], [9.43, 7.89, 7.35], [2.32, 1.34, 7.4], [4.87, 5.19, 7.37], [6.93, 1.64, 7.37], [8.97, 5.19, 7.36], [2.31, 1.33, 10.24], [4.63, 5.32, 10.19], [6.92, 1.35, 10.2], [9.22, 5.32, 10.19], [4.62, 2.66, 11.16], [6.92, 6.66, 11.16], [9.23, 2.66, 11.16], [11.54, 6.66, 11.16], [4.62, 2.66, 13.99], [6.92, 6.66, 13.99], [9.23, 2.66, 13.99], [11.54, 6.66, 13.99], [6.92, 4.0, 14.93], [4.62, 0.0, 14.93], [2.31, 4.0, 14.93], [0.0, 0.0, 14.93], [6.92, 4.0, 17.76], [4.62, 0.0, 17.76], [2.31, 4.0, 17.76], [0.0, 0.0, 17.76], [9.23, 5.33, 18.7], [6.92, 1.33, 18.7], [4.62, 5.33, 18.7], [2.31, 1.33, 18.7], [9.23, 5.33, 21.53], [6.92, 1.33, 21.53], [4.62, 5.33, 21.53], [2.31, 1.33, 21.53], [11.54, 6.66, 22.45], [9.23, 2.66, 22.47], [6.92, 6.66, 22.45], [4.61, 2.66, 22.45], [11.45, 6.69, 25.27], [9.22, 2.65, 25.27], [6.99, 6.69, 25.27], [4.61, 2.56, 25.27], [4.6, 7.97, 26.28], [2.3, 3.98, 26.28], [9.22, 7.98, 26.34], [6.9, 3.98, 26.28], [4.59, 5.31, 27.56], [6.91, 1.31, 48.7], [4.61, 7.98, 48.2], [11.53, 6.64, 46.24], [6.92, 1.32, 44.4], [4.61, 7.98, 43.62], [6.92, 1.32, 41.73], [4.61, 7.98, 40.95], [11.53, 6.65, 39.08], [6.92, 1.32, 37.21], [4.61, 7.98, 36.43], [6.92, 1.32, 34.54], [4.61, 7.97, 33.76], [11.48, 6.68, 31.88], [6.91, 1.31, 30.01], [9.22, 0.19, 29.29], [2.3, 1.31, 48.7], [9.22, 7.98, 48.2], [6.92, 6.64, 46.24], [2.3, 1.32, 44.4], [9.23, 7.98, 43.62], [2.3, 1.32, 41.73], [9.22, 7.98, 40.95], [6.92, 6.65, 39.08], [2.3, 1.32, 37.21], [9.23, 7.98, 36.43], [2.3, 1.32, 34.54], [9.22, 7.98, 33.77], [6.97, 6.68, 31.88], [2.31, 1.31, 30.01], [9.22, 7.98, 29.23], [4.61, 5.31, 48.7], [6.91, 3.98, 48.2], [4.61, 2.65, 46.24], [4.61, 5.32, 44.4], [6.92, 3.98, 43.62], [4.61, 5.32, 41.73], [6.92, 3.98, 40.95], [4.61, 2.65, 39.08], [4.61, 5.32, 37.21], [6.92, 3.98, 36.43], [4.61, 5.32, 34.54], [6.91, 3.99, 33.76], [4.61, 2.58, 31.88], [4.61, 5.31, 30.07], [7.09, 3.88, 29.29], [9.22, 5.31, 48.7], [2.3, 3.98, 48.2], [9.23, 2.65, 46.24], [9.22, 5.32, 44.4], [2.3, 3.98, 43.62], [9.23, 5.32, 41.73], [2.3, 3.98, 40.95], [9.22, 2.65, 39.08], [9.22, 5.32, 37.21], [2.3, 3.98, 36.43], [9.23, 5.32, 34.54], [2.31, 3.99, 33.76], [9.22, 2.65, 31.94], [9.22, 5.32, 30.01], [11.35, 3.88, 29.29]], "largest_force_eV_per_A": 0.014}, "notes_on_the_results": {"warnings": ["CdTe's bare levels, and so the dipole, are those of its partly filled plane, and may be far from a real surface's. So may the line-up, where the crystals hardly bond.", "The joined cell has rearranged, moving an atom of Cd in CdTe by 3.1 Å, and another search could end elsewhere.", "Alone, the slab of CdTe has rearranged, moving an atom of Cd by 3.2 Å, much as in the joined cell. Its bare levels are that slab's, and the work is measured against it."]}, "run_times": ["structure search with the learned potential PET-MAD and D3 (108 atoms): 203 s on 16 vCPUs (Intel Xeon).", "r²SCAN+rVV10 potentials and edges of a bulk crystal in our DFT code, 2 runs (2 to 5 atoms): 4 to 5 s each on 16 vCPUs (AMD EPYC).", "HSE06 band edges of a bulk crystal in our DFT code, 2 runs (2 to 5 atoms): 9 to 12 s each on 16 vCPUs (AMD EPYC).", "r²SCAN+rVV10 relaxation of a slab in our DFT code, 5 runs (48 to 108 atoms): 40 to 532 s each on 16 vCPUs (AMD EPYC, Intel Xeon).", "r²SCAN+rVV10 single point of a slab in our DFT code, 5 runs (48 to 108 atoms): 52 to 924 s each on 16 vCPUs (AMD EPYC, Intel Xeon)."]}